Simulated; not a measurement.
{"series": "Adsorption of Ru(EtCp)2 on wurtzite ZnO(10-10)", "what_changes": "how the surface is ended", "about": "These values are gathered from the members' own records, and the series may have further members that aren't given here. A pair of members is compared in the methods that have both. The methods disagree on it if two put it in opposite orders, each by more than any stated margin, and it's otherwise too close to tell if one is within that margin. Signs are counted likewise. A percentage is null where the mean size is within the margin. Agreement between methods doesn't show that they're right.", "quantities": [{"quantity": "adsorption energy, in eV", "methods_and_checks": ["Plane-wave PAW DFT, with one adsorbate in a periodic slab's cell. A learned potential proposed the poses, r²SCAN+rVV10 relaxed the best, and the other functionals took its lowest structure, which they relaxed again on metals and left as it was elsewhere, so another form may be lower in them. Each value is for the lowest structure found in which the adsorbate stays whole, counted from the clean slab and the free adsorbate, and is negative for binding. A member that reacted in every start, or in effect in its lowest structure, is missing. Reactions weren't searched for and no barrier was calculated, so a member with no remark on a lower product may be only metastable too. Members can also differ in their cell, as each one's coverage shows, and unlike surfaces in their slab's thickness and in how fully they're ended."], "members": [{"member": "bare wurtzite ZnO(10-10)", "note": "0.5 per nm²; Ru bonded to the surface's Zn at 2.85 Å; its class is unchecked against measurements", "r²SCAN+rVV10": -1.47, "rev-vdW-DF2": -1.15, "RPBE-D3": -1.64, "HSE06-D3": -1.47, "ωB97M-V": -1.45}, {"member": "fluorinated wurtzite ZnO(10-10), with 11.9 F per nm²", "note": "0.5 per nm²; Ru bonded to the surface's Zn at 2.56 Å, with 1 Zn–O bond of the slab opened; counted from a metastable form of the clean slab; its class is unchecked against measurements", "r²SCAN+rVV10": -1.72, "rev-vdW-DF2": -1.38, "RPBE-D3": -1.4, "HSE06-D3": -1.48, "ωB97M-V": -1.59}, {"member": "hydroxylated wurtzite ZnO(10-10), with 3.0 terminal OH, 3.0 bridging OH and 3.0 H₂O per nm²", "note": "0.7 per nm²; no bond to the surface; its class is unchecked against measurements", "r²SCAN+rVV10": -0.97, "rev-vdW-DF2": -0.75, "RPBE-D3": -0.89, "HSE06-D3": -0.93, "ωB97M-V": -0.98}], "agreement": {"margin": 0.05, "all methods": {"on_each_member's_sign": {"agree": 3, "disagree": 0}, "on_each_pair's_order": {"agree": 2, "disagree": 1}}, "rev-vdW-DF2 against r²SCAN+rVV10": {"on_each_member's_sign": {"agree": 3, "disagree": 0}, "on_each_pair's_order": {"agree": 3, "disagree": 0}, "mean_difference": 0.293, "mean_absolute_difference_as_percent_of_the_mean_size": 21.2, "mean_absolute_difference_in_changes_between_members_as_percent_of_their_mean_size": 16.0}, "RPBE-D3 against r²SCAN+rVV10": {"on_each_member's_sign": {"agree": 3, "disagree": 0}, "on_each_pair's_order": {"agree": 2, "disagree": 1}, "mean_difference": 0.0767, "mean_absolute_difference_as_percent_of_the_mean_size": 13.7, "mean_absolute_difference_in_changes_between_members_as_percent_of_their_mean_size": 65.3}, "HSE06-D3 against r²SCAN+rVV10": {"on_each_member's_sign": {"agree": 3, "disagree": 0}, "on_each_pair's_order": {"agree": 2, "disagree": 0, "too_close_to_tell": 1}, "mean_difference": 0.0933, "mean_absolute_difference_as_percent_of_the_mean_size": 6.7, "mean_absolute_difference_in_changes_between_members_as_percent_of_their_mean_size": 32.0}, "ωB97M-V against r²SCAN+rVV10": {"on_each_member's_sign": {"agree": 3, "disagree": 0}, "on_each_pair's_order": {"agree": 3, "disagree": 0}, "mean_difference": 0.0467, "mean_absolute_difference_as_percent_of_the_mean_size": 3.8, "mean_absolute_difference_in_changes_between_members_as_percent_of_their_mean_size": 18.7}}}]}